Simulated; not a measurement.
{"series": "Adsorption of chlorinating gases on a free sheet of graphene", "what_changes": "the gas", "about": "These values are gathered from the members' own records, and the series may have further members that aren't given here. A pair of members is compared in the methods that have both. The methods disagree on it if two put it in opposite orders, each by more than any stated margin, and it's otherwise too close to tell if one is within that margin. Signs are counted likewise. A percentage is null where the mean size is within the margin. Agreement between methods doesn't show that they're right.", "quantities": [{"quantity": "adsorption energy, in eV", "methods_and_checks": ["Plane-wave PAW DFT, with one adsorbate in a periodic slab's cell. A learned potential proposed the poses, r²SCAN+rVV10 relaxed the best, and the other functionals took its lowest structure, which they relaxed again on metals and left as it was elsewhere, so another form may be lower in them. Each value is for the lowest structure found in which the adsorbate stays whole, counted from the clean slab and the free adsorbate, and is negative for binding. A member that reacted in every start, or in effect in its lowest structure, is missing. Reactions weren't searched for and no barrier was calculated, so a member with no remark on a lower product may be only metastable too. Members can also differ in their cell, as each one's coverage shows, and unlike surfaces in their slab's thickness and in how fully they're ended."], "members": [{"member": "HCl", "note": "0.8 per nm²; no bond to the surface; its class is unchecked against measurements", "r²SCAN+rVV10": -0.16, "rev-vdW-DF2": -0.15, "RPBE-D3": -0.18}, {"member": "Cl2", "note": "0.8 per nm²; no bond to the surface; its class is unchecked against measurements", "r²SCAN+rVV10": -0.22, "rev-vdW-DF2": -0.21, "RPBE-D3": -0.2}, {"member": "BCl3", "note": "0.8 per nm²; no bond to the surface; its class is unchecked against measurements", "r²SCAN+rVV10": -0.38, "rev-vdW-DF2": -0.37, "RPBE-D3": -0.34}], "agreement": {"margin": 0.05, "all methods": {"on_each_member's_sign": {"agree": 3, "disagree": 0}, "on_each_pair's_order": {"agree": 2, "disagree": 0, "too_close_to_tell": 1}}, "rev-vdW-DF2 against r²SCAN+rVV10": {"on_each_member's_sign": {"agree": 3, "disagree": 0}, "on_each_pair's_order": {"agree": 3, "disagree": 0}, "mean_difference": 0.01, "mean_absolute_difference_as_percent_of_the_mean_size": 3.9, "mean_absolute_difference_in_changes_between_members_as_percent_of_their_mean_size": 0.0}, "RPBE-D3 against r²SCAN+rVV10": {"on_each_member's_sign": {"agree": 3, "disagree": 0}, "on_each_pair's_order": {"agree": 2, "disagree": 0, "too_close_to_tell": 1}, "mean_difference": 0.0133, "mean_absolute_difference_as_percent_of_the_mean_size": 10.5, "mean_absolute_difference_in_changes_between_members_as_percent_of_their_mean_size": 27.3}}}]}